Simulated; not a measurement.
{"formula": "Li3LuS3", "space_group": "R-3", "property": "band gap", "method": {"name": "HSE06, without phonons or spin–orbit coupling, but for the values that name the coupling", "program": "dft", "known_error": "In our tests on crystals other than halides to which it gave 4 to 6 eV, HSE06 missed 14 measured band gaps by 0.4 eV on average, nearly always too narrow, and 28 edges of absorption by as much, either way."}, "notes": ["HSE06's band edges were sought on its k-mesh, at points where the ground state's bands lie at or near their edges, and where its own levels pointed to a narrower gap. So a place that symmetry doesn't fix is usually taken from those bands, and is only rough.", "Coordinates of k are in the reciprocal axes of the conventional cell."], "values": {"band_gap_eV": 4.13, "gap_type": "indirect", "valence_top_at": "Γ", "conduction_bottom_at": "near k = (0.06, 0.44, 0.11)", "least_direct_gap_eV": 4.54, "least_direct_gap_at": "near k = (0.06, 0.44, 0.11)", "band_gap_with_spin_orbit_eV": 4.11}, "structure": {"cell": {"a": 6.893, "c": 19.003}, "sites": [["Li", "18f", 0.0103, 0.3025, 0.1206], ["Lu", "6c", 0, 0, 0.3337], ["S", "18f", 0.0045, 0.3679, 0.9178]], "relaxed_in": "r²SCAN", "starting_structure": "a guess, made by putting other elements into a known structure and scaling its cell"}, "ground_state": {"method": "r²SCAN", "program": "dft", "energy_above_hull_meV_per_atom": 29, "band_gap_eV": 3.52, "magnetic_order": "none"}, "notes_on_the_results": {"notes": ["The gap with spin–orbit coupling is HSE06's, less the 0.02 eV that the coupling takes from the gap in r²SCAN on this structure."]}, "run_times": {"this_property": ["HSE06 single point with band energies (14 atoms, 25 k-points, bands at 4 k-points): 26 s on 16 vCPUs (Intel Xeon).", "r²SCAN+SOC single point with band energies (14 atoms, 50 k-points, with a search for the band edges over many further k-points): 13 s on 16 vCPUs (Intel Xeon).", "Together these used 10 vCPU-minutes.", "Of these, the runs added for a study of the band edges with spin–orbit coupling (methods run: r²SCAN+SOC) used 3.5 vCPU-minutes.", "A calculation may also rest on runs that weren't added for it."]}}